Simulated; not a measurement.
{"film": "amorphous Ga–Zn oxide (Ga:Zn = 2:1)", "defect": "one H in an oxygen vacancy", "series": "Single H atoms in oxygen vacancies in amorphous Ga–Zn oxide (Ga:Zn = 2:1), from site to site", "method": "Plane-wave PAW DFT in our DFT code, at the one k-point (¼, ¼, ¼) and at the film's own fixed lattice. r²SCAN found the structures, with the middle of a smooth cutoff at 330 eV in the searches and then at 540 eV. HSE06, DD-PBE0 and HISS are single points at those structures, at 510 eV. DD-PBE0 has 1/ε∞ = 0.313 of exact exchange, by the film's calculated ε∞, and HISS is a double range-separated hybrid. An even number of electrons was relaxed without spin, and then tested for a lower magnetic state in r²SCAN, but in the hybrids only at saddles with a narrow gap. \"HSE06, relaxed\" is no single point, but has each structure converged again in HSE06. At each charge DFT relaxed starting structures about the site, and for a full shell that stayed there a learned potential proposed more. The lowest form at the site was taken, which needn't be the lowest in the cell. Where hops were searched, it then settled, step by step, into any lower minimum that it reaches with its electrons kept, either over less than 0.2 eV or, if that minimum is no hop away, by a way no higher than its lowest hop. Values are for the settled form unless they say otherwise. Only forms with the H on metal were searched, and a hydroxyl beside trapped electrons may lie lower. Further electrons count as the defect's if a metal within 4.2 Å of the H has a good share of them, so their trap may be a new bond beside it. Some starts at −1 moved metals or an O by 1 to 3 Å to make room for one, and how fast such a form arises is unknown. The learned potential followed up only the first round of those starts, and only where that gave a new or lower form. A hop moves an O or H by over 1.5 Å to another site, or changes what an H is bonded to. It keeps any trapped electrons at every minimum and saddle on its way, and in r²SCAN has a barrier back of at least 0.15 eV. Its barrier is r²SCAN's highest saddle over the start, with no zero-point energy or correction for images. Where it has several, those within 0.1 eV of that one were tested too, and some lower ones, as where its prefactor is large. Its rate adds the waiting time over any of them that lengthens the wait by a quarter or more in some method. An untested one may still be the slowest. A rate is along that one way, and counts no time in any minimum but the start. A hop's end may fall further. A single hop may be undone, so these aren't the activation energies of diffusion. Climbing-image nudged elastic bands (NEBs) ran towards the likeliest neighbouring minima. A saddle was sought at each hump, and any that converged was relaxed down both sides, until saddles, or NEBs with no hump, joined the two ends, or a few rounds had run. The lowest hops found are given, with each sort of end in turn. Rates are from harmonic transition-state theory with quantum modes and no thermal expansion, times Skodje and Truhlar's tunnelling factor for a parabolic barrier. A prefactor is one saddle's rate divided by exp(−barrier/kT), so it includes the zero-point energy, which the barrier leaves out. Every method's rate has r²SCAN's prefactor, in which any other mode within 15 cm⁻¹ of zero counts as 15. The modes are the whole cell's, at the lower cutoff. Structures and charges are r²SCAN's. In, Ga and Zn count as bonded to O within 2.65, 2.35 and 2.5 Å, and to H within 2.45, 2.2 and 2.25. A bond to O is broken or made if it passes that by 0.15 Å on both sides. Coordinates are in Å from the O, the vacant site, the H or the middle of two H.", "film's_making": "The film is modelled by 8 cubic, periodic and stoichiometric cells of 168 atoms, with no surface and no hydrogen of their own. A learned potential cooled each from a melt, at 10 K/ps from 1,900 to 700 K, at no pressure. r²SCAN relaxed the cells to zero pressure, though a cube keeps a shear stress of about 1 GPa, and aged them: it put a vacancy (neutral, and +2) or a proton at each O, or a hydride beside each metal atom, relaxed, undid that and relaxed again, and kept any form that was over 0.04 eV lower with no O–O or metal–metal bond. A wider search can still find lower ones. A sputtered or ALD film isn't made so, and its structure may differ.", "known_errors": "At 34 sites r²SCAN's search was repeated with twice the effort and another seed. Of their 50 lowest barriers, 37 stayed within 0.05 eV. The rest moved by a median of 24%, and three several-fold, mostly as the defect began in another form. At the full cutoff and with opposite finite differences, 12 hops' r²SCAN prefactors moved by 0.08 of a decade (root mean square; 20%), but the harmonic approximation itself wasn't tested. Converged again in cells eight times as large, in r²SCAN at the lower cutoff, 61 barriers moved by 0.10 eV (root mean square; 12% of their mean), and most where the defect rearranges the film widely. Nine more had saddles whose filled level lay over r²SCAN's conduction edge or within 0.3 eV of it, and at least four of those ionised. Even with their electrons kept at the defect, the nine fell by 25% on average (17% in HSE06 at those structures), and two by over 75%. At the same structures, 31 r²SCAN barriers differed in VASP by 0.05 eV (root mean square; 6%). Against the RPA at the same structures, 36 barriers of defects with H were on average 12% lower in r²SCAN, and 7 to 8% in HSE06 and DD-PBE0, while HISS's scattered by 12%. For 24 of bare vacancies, the root mean square difference was 5% in HSE06 and DD-PBE0, 10% in r²SCAN and 14% in HISS.", "lab_check": "We found no measured barrier or rate that is known to be this defect's, so these values are unchecked. Models of films' anneals and transistors' drift that were built on like calculations have missed their tests against measurements.", "cell": {"atoms": "Ga48 Zn24 O96", "side_Å": 12.79, "film's_density_g/cm³": 5.08}, "site": "cell 5, site 164 (Ga2Zn), an O that was chosen at random, apart from its cell's others", "charges": [{"charge": "+1", "start": {"vacant_O_site_in_the_perfect_film": {"its_metals_(and_how_many_O_each_has)": "Ga at 1.82 Å (4 O), Ga at 1.84 Å (4 O), Zn at 1.95 Å (5 O)", "Bader_charge_e": -1.32, "electron's_potential_energy_over_the_mean_at_O_eV": -0.01}, "hydrogen_is": "H on metal", "hydrogen": [{"nearest_O_Å": 2.543, "its_metals": "Ga at 1.59 Å (3 O), Zn at 1.92 Å (4 O)", "Bader_charge_e": -0.44}]}, "search": "36 relaxations at neighbouring places, 29 NEBs and 40 saddles", "hops": [{"hop": "from H on metal to a hydroxyl", "saddles_on_the_way": 1, "H_moves_Å": [3.43], "film's_change": {"furthest_move": "Zn by 1.72 Å", "move_over_0.5_Å": "2 Zn", "bonds_broken": "1 Ga–O and 2 Zn–O", "bonds_made": "2 Zn–O"}, "saddle": {"its_unstable_mode_moves_most": "H", "hydrogen": [{"nearest_O_Å": 1.365, "next_O_Å": 2.53, "between_those_O_Å": 2.85, "nearest_O's_metals": "Ga at 1.90 Å (4 O), Ga at 1.91 Å (4 O)", "its_metals": "Ga at 2.00 Å (3 O), Zn at 2.16 Å (4 O)", "Bader_charge_e": 0.1}], "atoms_within_3.5_Å_of_the_moving_H_xyz": "H 0.00 0.00 0.00; O 0.17 0.29 1.32; Ga -0.44 0.73 -1.81; Zn -1.06 -1.73 -0.75; Ga -1.65 0.63 1.75; O 2.51 0.04 -0.28; Zn 1.76 1.85 -0.28; O -2.46 -0.54 0.58; Ga 2.14 -1.75 -0.36; Ga 1.32 -0.78 2.41; O -2.13 1.46 -1.33; O 0.60 2.27 -1.72; O 0.67 -2.83 -0.70; O 2.54 -1.83 1.51; Ga -3.31 0.00 -1.09", "imaginary_wavenumber_cm⁻¹": 1360}, "end": {"hydrogen_is": "a hydroxyl", "hydrogen": [{"nearest_O_Å": 0.986, "next_O_Å": 2.06, "between_those_O_Å": 3.02, "nearest_O's_metals": "Ga at 1.93 Å (4 O), Ga at 1.93 Å (4 O)", "Bader_charge_e": 0.64}], "trapped_electrons": {"of_the_highest_filled_level": "Ga with 3 O has 24% (and gains 0.75 e), Zn with 3 O has 20% (and gains 0.45 e)", "closest_of_those_metals": "Ga–Zn at 2.48 Å, against 3.21 in the perfect film"}}, "end_over_the_start_eV": {"r²SCAN": 0.42, "HSE06": 0.32, "DD-PBE0": 0.32, "HISS": 0.32, "HSE06, relaxed": 0.34}, "barrier_eV": {"r²SCAN": 1.63, "HSE06": 1.65, "DD-PBE0": 1.72, "HISS": 1.88, "HSE06, relaxed": 1.66}, "barrier's_range_across_methods": {"eV": 0.25, "percent_of_their_mean": 15}, "repeats": [{"method": "Exact exchange with RPA correlation in our DFT code, on r²SCAN's orbitals, with a screening cutoff of 200 eV and at the same k-point and structures. The program warns of so coarse a mesh, but in one InGaZnO₄ cell a 2×2×2 one moved a level and two barriers by under 0.01 eV (about 1% of a barrier).", "barrier_eV": 1.83}], "zero-point_change_eV": -0.08, "rates": {"100 °C": {"prefactor_THz": 320.0, "log10_of_the_rate_per_second": {"r²SCAN": -7.5, "HSE06": -7.7, "DD-PBE0": -8.7, "HISS": -10.9, "HSE06, relaxed": -7.9}, "range_in_decades": 3.4, "H's_rate_over_D's": 5.4}, "250 °C": {"prefactor_THz": 76.0, "log10_of_the_rate_per_second": {"r²SCAN": -1.8, "HSE06": -2.0, "DD-PBE0": -2.7, "HISS": -4.3, "HSE06, relaxed": -2.1}, "range_in_decades": 2.4, "H's_rate_over_D's": 2.5}, "400 °C": {"prefactor_THz": 46.0, "log10_of_the_rate_per_second": {"r²SCAN": 1.5, "HSE06": 1.3, "DD-PBE0": 0.8, "HISS": -0.4, "HSE06, relaxed": 1.3}, "range_in_decades": 1.9, "H's_rate_over_D's": 2.0}}}, {"hop": "from H on metal to a hydroxyl", "saddles_on_the_way": 1, "H_moves_Å": [2.73], "film's_change": {"furthest_move": "Zn by 1.04 Å", "move_over_0.5_Å": "2 Zn", "bonds_broken": "1 Ga–O and 1 Zn–O", "bonds_made": "2 Zn–O"}, "saddle": {"its_unstable_mode_moves_most": "H", "hydrogen": [{"nearest_O_Å": 1.2, "next_O_Å": 2.58, "between_those_O_Å": 2.89, "nearest_O's_metals": "Ga at 1.87 Å (4 O), Zn at 2.00 Å (4 O), Zn at 2.15 Å (4 O)", "Bader_charge_e": 0.25}], "atoms_within_3.5_Å_of_the_moving_H_xyz": "H 0.00 0.00 0.00; O 0.23 -1.07 0.49; Zn -1.70 -0.61 0.79; Ga -0.72 1.79 -0.51; Ga 1.86 -0.53 1.22; O -0.35 -1.01 -2.34; Zn -0.01 -2.50 -1.11; O 2.17 1.25 1.39; O -2.90 -0.07 -0.90; Ga -1.85 0.04 -2.47; O -1.21 1.76 -2.35; O 3.00 -1.19 -0.07; Zn 0.91 2.73 1.63; O 0.26 3.34 -0.13; O -2.75 0.59 2.04", "imaginary_wavenumber_cm⁻¹": 1081}, "end": {"hydrogen_is": "a hydroxyl", "hydrogen": [{"nearest_O_Å": 0.974, "next_O_Å": 2.43, "between_those_O_Å": 2.77, "nearest_O's_metals": "Ga at 1.90 Å (4 O), Zn at 2.17 Å (3 O), Zn at 2.34 Å (4 O)", "Bader_charge_e": 0.58}], "trapped_electrons": {"of_the_highest_filled_level": "Ga with 3 O has 25% (and gains 0.73 e), Zn with 3 O has 21% (and gains 0.45 e)", "closest_of_those_metals": "Ga–Zn at 2.45 Å, against 3.21 in the perfect film"}}, "end_over_the_start_eV": {"r²SCAN": 1.11, "HSE06": 1.04, "DD-PBE0": 1.09, "HISS": 1.18, "HSE06, relaxed": 1.06}, "barrier_eV": {"r²SCAN": 1.68, "HSE06": 1.7, "DD-PBE0": 1.78, "HISS": 1.92, "HSE06, relaxed": 1.71}, "barrier's_range_across_methods": {"eV": 0.24, "percent_of_their_mean": 13}, "zero-point_change_eV": -0.08, "rates": {"100 °C": {"prefactor_THz": 320.0, "log10_of_the_rate_per_second": {"r²SCAN": -8.2, "HSE06": -8.4, "DD-PBE0": -9.6, "HISS": -11.4, "HSE06, relaxed": -8.6}, "range_in_decades": 3.2, "H's_rate_over_D's": 3.0}, "250 °C": {"prefactor_THz": 140.0, "log10_of_the_rate_per_second": {"r²SCAN": -2.1, "HSE06": -2.2, "DD-PBE0": -3.0, "HISS": -4.3, "HSE06, relaxed": -2.4}, "range_in_decades": 2.3, "H's_rate_over_D's": 2.0}, "400 °C": {"prefactor_THz": 97.0, "log10_of_the_rate_per_second": {"r²SCAN": 1.4, "HSE06": 1.3, "DD-PBE0": 0.6, "HISS": -0.4, "HSE06, relaxed": 1.2}, "range_in_decades": 1.8, "H's_rate_over_D's": 1.8}}}, {"hop": "H moves among the metals", "saddles_on_the_way": 1, "H_moves_Å": [4.08], "film's_change": {"furthest_move": "Ga by 1.07 Å", "move_over_0.5_Å": "1 Ga and 2 Zn", "bonds_broken": "2 Zn–O", "bonds_made": "1 Ga–O and 1 Zn–O"}, "saddle": {"its_unstable_mode_moves_most": "H", "hydrogen": [{"nearest_O_Å": 2.43, "its_metals": "Zn at 1.58 Å (3 O), Ga at 2.16 Å (4 O)", "Bader_charge_e": -0.39}], "atoms_within_3.5_Å_of_the_moving_H_xyz": "H 0.00 0.00 0.00; Zn 1.49 0.48 -0.24; Ga 0.04 -0.60 2.07; O 1.38 -1.51 1.31; O -2.10 -1.13 -1.12; O 1.18 2.41 -0.63; O -1.58 -1.44 1.84; O 0.35 1.16 2.56; Zn -1.71 -2.57 0.17; O -0.34 -3.04 -1.29; O 2.77 0.17 -1.86; Ga -1.18 -1.92 -2.52; O 2.96 1.45 0.88", "imaginary_wavenumber_cm⁻¹": 85}, "end": {"hydrogen_is": "H on metal", "hydrogen": [{"nearest_O_Å": 2.539, "its_metals": "Zn at 1.68 Å (3 O), Ga at 1.86 Å (4 O)", "Bader_charge_e": -0.47}]}, "end_over_the_start_eV": {"r²SCAN": 1.64, "HSE06": 1.67, "DD-PBE0": 1.72, "HISS": 1.78, "HSE06, relaxed": 1.68}, "barrier_eV": {"r²SCAN": 2.07, "HSE06": 2.13, "DD-PBE0": 2.2, "HISS": 2.32, "HSE06, relaxed": 2.14}, "barrier's_range_across_methods": {"eV": 0.26, "percent_of_their_mean": 12}, "zero-point_change_eV": -0.07, "rates": {"100 °C": {"prefactor_THz": 210.0, "log10_of_the_rate_per_second": {"r²SCAN": -13.6, "HSE06": -14.4, "DD-PBE0": -15.4, "HISS": -17.1, "HSE06, relaxed": -14.6}, "range_in_decades": 3.5, "H's_rate_over_D's": 1.2}, "250 °C": {"prefactor_THz": 160.0, "log10_of_the_rate_per_second": {"r²SCAN": -5.7, "HSE06": -6.3, "DD-PBE0": -7.0, "HISS": -8.2, "HSE06, relaxed": -6.4}, "range_in_decades": 2.5, "H's_rate_over_D's": 1.1}, "400 °C": {"prefactor_THz": 150.0, "log10_of_the_rate_per_second": {"r²SCAN": -1.3, "HSE06": -1.8, "DD-PBE0": -2.3, "HISS": -3.2, "HSE06, relaxed": -1.9}, "range_in_decades": 1.9, "H's_rate_over_D's": 1.1}}}]}], "note_on_the_runs": "A run of rough relaxations has up to four, with the time of all and the steps of the longest.", "run_times": ["rough r²SCAN relaxations of a search, in our DFT code, 9 runs (168 atoms): 516 to 1,564 s each on 4 vCPUs (AMD EPYC, Intel Xeon).", "rough r²SCAN bands, with their saddles and descents, in our DFT code, 29 runs (168 atoms): 585 to 6,917 s each on 4 vCPUs (AMD EPYC, Intel Xeon).", "r²SCAN saddle search and single point, in our DFT code, 3 runs (168 atoms): 344 to 774 s each on 8 vCPUs (Intel Xeon).", "single points in HSE06, DD-PBE0, HISS, with the search for lower states, in our DFT code, 6 runs (168 atoms): 41 to 79 s each on one H100.", "HSE06 saddle search and single point, in our DFT code, 3 runs (168 atoms): 28 to 30 s each on one H100.", "r²SCAN relaxation and single point, in our DFT code, 3 runs (168 atoms): 258 to 648 s each on 8 vCPUs (AMD EPYC, Intel Xeon).", "HSE06 relaxation and single point, in our DFT code, 3 runs (168 atoms): 22 to 34 s each on one H100.", "the whole cell's rough r²SCAN force constants, by finite differences, in our DFT code, 4 runs (168 atoms): 168 to 193 s each on one H100.", "single point with r²SCAN, then the RPA, in our DFT code, 2 runs (168 atoms): 85 to 86 s each on one H100."]}